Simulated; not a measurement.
{"formula": "Cs2SnSb", "space_group": "Pmc2_1", "property": "Bader charges", "method": {"name": "r²SCAN+rVV10, with Bader's analysis of the density", "program": "our DFT code", "known_error": "In our tests on over 100 crystals, our DFT code's and VASP's mean charges of an element differed by 0.01 e in the median, and by about 0.3 e at most, in perchlorates, where our DFT code's match a calculation with all the electrons."}, "notes": ["A Bader charge is not an oxidation state: in a salt it's usually smaller, and in an alloy it also counts how the atoms share the space.", "Our own script averages the atoms' charges, and gives any maximum of the density on a bond between two like atoms of a non-metal or metalloid to those atoms.", "The values leave out spin–orbit coupling."], "caution": "The crystal's structure or ground state is in some doubt; see the notes after the results.", "values": {"mean_charges_e": {"Cs": 0.68, "Sn": -0.26, "Sb": -1.1}, "mean_basin_volumes_Å3": {"Cs": 39.9, "Sn": 40.4, "Sb": 49.4}}, "structure": {"cell": {"a": 6.615, "b": 7.294, "c": 14.059}, "sites": [["Cs", "2a", 0, 0.1086, 0], ["Cs", "2a", 0, 0.331, 0.3218], ["Cs", "2b", 0.5, 0.119, 0.1835], ["Cs", "2b", 0.5, 0.329, 0.8517], ["Sn", "4c", 0.2304, 0.3994, 0.589], ["Sb", "2a", 0, 0.1728, 0.7245], ["Sb", "2b", 0.5, 0.1835, 0.4651]], "relaxed_in": "r²SCAN+rVV10", "starting_structure": "a guess, made by putting other elements into another crystal's structure, and relaxing or resizing it with learned potentials"}, "ground_state": {"method": "r²SCAN+rVV10", "program": "our DFT code", "energy_above_hull_meV_per_atom": 0, "magnetic_order": "none"}, "notes_on_the_results": {"notes": ["The remaining notes are on the crystal's structure and ground state.", "In r²SCAN+rVV10, a gap as narrow as this crystal's is often half the real one, or less."]}, "run_times": {"this_property": ["Our DFT code, r²SCAN+rVV10 single point with Bader charges (16 atoms, 64 k-points): 13 s on 16 vCPUs (AMD EPYC)."]}}